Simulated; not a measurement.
{"material": "Fm-3m CsH(100) on F-43m VFeSb(110)", "family": "junctions of semiconductors and insulators", "design": {"substrate": "VFeSb", "film": "CsH", "fit": 1}, "method": "Our DFT code. r²SCAN+rVV10 with PAW at 480 eV and a dipole correction, on two stoichiometric slabs that meet at one interface, in vacuum. A metal's slab is about 12 Å thick, and another's about 18 to 22 Å, or less in the densest crystals. The learned potential PET-MAD, with D3, thins the strained film, relaxes each slab's far face, and searches the placings of a few stored endings. It moves a magnetic metal, and some other magnets, only as a whole, and those thin as a usual metal does. For up to three pairs of endings, DFT then relaxes up to 6 Å on each side of the interface, with the rest of the film rigid, and the same atoms of each slab alone. The values are those of the pair with the highest work of separation less the cost of its two cuts, which is the potential's less what the bare slabs gain in DFT. Band edges are the unstrained bulk crystals' in HSE06, plus spin–orbit shifts from r²SCAN in VASP where an element is as heavy as Cu (in a magnet, only with Se, Br, Te or I). They are lined up by the atoms' potentials in each slab's middle, and followed to the interface along any field there. Where a metal's carriers enter r²SCAN's own bands, they are read just behind the relaxed atoms. The crystals were relaxed once beforehand in VASP's r²SCAN+rVV10, and PET-MAD ranked their faces.", "check_against_measurements": {"summary": "The valence offsets were compared with published measurements on 103 pairs, whatever face was measured, and the conduction offsets on 40, many of them derived from measured gaps. They were 0.91 and 0.93 eV off (root mean square). Half of the valence offsets were within 0.38 eV, but 19 missed by over 1 eV, and the worst by 3.9 eV. Sorted afterwards, those with a face that is said to be made neutral by a partly filled plane, or with a warning of a field, did no better than predicting no change, and those with a gap of over 6 eV were about 1.2 eV off. The work and the dipole are unchecked. About a fifth of the library was added after this comparison: most of its magnets, ordered alloys and semimetals, every crystal of over 24 atoms, and those with Pr, Nd or a noble gas.", "properties": {"valence offset": {"bar": "missed, with a mean error in a change of 0.92 eV, against a bar of 0.35 and 1.76 for predicting no change", "least_change_taken_as_resolved": "0.95 eV"}, "conduction offset": {"bar": "missed, with a mean error in a change of 0.70 eV, against a bar of 0.35 and 1.42 for predicting no change", "least_change_taken_as_resolved": "0.95 eV"}}}, "known_limit": "Our DFT code often warns that a k-mesh, which is shifted off Γ, lacks the crystal's symmetry. For 107 bulk crystals with that warning, the HSE06 gaps were within 0.1 eV of VASP's. Its effect on the slabs is untested.", "no_result": "In the learned potential PET-MAD the two crystals' atoms mix at once, so the search found no abrupt interface.", "run_times": ["r²SCAN+rVV10 potentials and edges of a bulk crystal in our DFT code, 2 runs (2 to 3 atoms): 3 to 7 s each on 16 vCPUs (AMD EPYC, Intel Xeon).", "HSE06 band edges of a bulk crystal in our DFT code, 2 runs (2 to 3 atoms): 4 to 13 s each on 16 vCPUs (AMD EPYC)."]}